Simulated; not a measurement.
{"formula": "Ca2Sb3", "space_group": "Pnna", "property": "Bader charges", "method": {"name": "r²SCAN+rVV10, with Bader's analysis of the density", "program": "our DFT code", "known_error": "In our tests on over 100 crystals, our DFT code's and VASP's mean charges of an element differed by 0.01 e in the median, and by about 0.3 e at most, in perchlorates, where our DFT code's match a calculation with all the electrons."}, "notes": ["Sites are numbered by element in the order of the structure's list, and are given only where an element's atoms differ by 0.05 e or more.", "A Bader charge is not an oxidation state: in a salt it's usually smaller, and in an alloy it also counts how the atoms share the space.", "Our own script averages the atoms' charges, and gives any maximum of the density on a bond between two like atoms of a non-metal or metalloid to those atoms.", "Electrons between the atoms, as in an electride, count as an atom's unless the density has a maximum there.", "The values leave out spin–orbit coupling."], "structure": {"cell": {"a": 14.552, "b": 6.433, "c": 6.232}, "sites": [["Ca", "4c", 0.25, 0, 0.0627], ["Ca", "4d", -0.0006, 0.25, 0.25], ["Sb", "4d", 0.4248, 0.25, 0.25], ["Sb", "8e", 0.1549, 0.0668, 0.5804]], "relaxed_in": "r²SCAN+rVV10", "starting_structure": "a guess, made by putting other elements into another crystal's structure, and relaxing or resizing it with learned potentials"}, "values": {"mean_charges_e": {"Ca": 1.4, "Sb": -0.93}, "charges_of_unlike_sites_e": {"Sb1": -1.21, "Sb2": -0.8}, "mean_basin_volumes_Å3": {"Ca": 15.1, "Sb": 38.6}}, "ground_state": {"method": "r²SCAN+rVV10", "program": "our DFT code", "energy_above_hull_meV_per_atom": 0, "magnetic_order": "none"}, "run_times": {"this_property": ["Our DFT code, r²SCAN+rVV10 single point with Bader charges (20 atoms, 168 k-points): 30 s on 16 vCPUs (Intel Xeon)."]}}